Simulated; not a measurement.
{"formula": "SrNb10SiO19", "space_group": "P6_3", "property": "orbital make-up of the electronic states", "method": {"name": "r²SCAN, with Löwdin's projections of the states", "program": "our DFT code", "known_error": "In our tests on 61 crystals, our DFT code and VASP agreed within 0.05 eV on a centre and 1 point on a share nine times in ten, but another choice of orbitals often changes a share by 10 to 60% of itself, and typically moves a centre by 0.1 eV, or by 0.3 for an early metal's d and 0.7 for a metal's p."}, "notes": ["Our DFT code projects the states on free atoms' orbitals, made orthogonal by Löwdin's method, and our own script averages over energy, so counts and shares are approximate.", "A shell's centre is the mean energy of the middle 80% of its filled states, over all its element's atoms, and its marks are the means around their 10% and 90% points. Its count includes its share of the bonds, so a formally empty shell has one too.", "What a shell has below the lowest energy that is counted, as in the 2s bands of N, O and F, is left out, so its count can be short.", "Energies are from the valence-band top, and states are counted down to −12 eV. A shell may have gaps between its marks, so its centre is a mean and needn't be a level. Weight in a distant band can pull a mark far out, and the centre too.", "The shares of the highest filled and the lowest empty state are means over any states that are degenerate with them. Those within 0.3 eV can differ, since a flatter band nearby can outweigh that state.", "The rest of the states lies in shells that aren't named, such as most elements' outer s, or in no orbital, as between the atoms. Most metals' empty p shells aren't projected on, so their neighbours' counts and shares take in part of that weight.", "The empty d shell of Sr is projected on for the shares, and not for the counts.", "The d shell of Sr is wide enough to take in part of the neighbours' states, so its weight in the filled states can be too high.", "The remaining notes are on the crystal's structure and ground state.", "r²SCAN can choose the wrong magnetic order, or give one to a crystal that really has none."], "caution": "The crystal's structure or ground state is in some doubt; see the notes after the results.", "structure": {"cell": {"a": 7.748, "c": 14.486}, "sites": [["Sr", "2b", "1/3", "2/3", 0.0033], ["Nb", "2b", "1/3", "2/3", 0.2708], ["Nb", "6c", 0.0474, 0.8194, 0.4316], ["Nb", "6c", 0.1142, 0.6394, 0.7656], ["Nb", "6c", 0.1352, 0.4501, 0.6041], ["Si", "2a", 0, 0, 0.2144], ["O", "2a", 0, 0, 0.3282], ["O", "6c", 0.0543, 0.7893, 0.0048], ["O", "6c", 0.0794, 0.8511, 0.6843], ["O", "6c", 0.0936, 0.6416, 0.5228], ["O", "6c", 0.1007, 0.5923, 0.1841], ["O", "6c", 0.1353, 0.4383, 0.8534], ["O", "6c", 0.1596, 0.4238, 0.3416]], "relaxed_in": "r²SCAN", "starting_structure": "a guess, made by putting other elements into another crystal's structure, and relaxing or resizing it with learned potentials"}, "values": {"filled_shells": {"Nb 4d": {"electrons_per_atom": 3.1, "centre_eV": -3.75, "lower_mark_eV": -7.3, "upper_mark_eV": -0.5}, "Si 3p": {"electrons_per_atom": 0.8, "centre_eV": -7.66, "lower_mark_eV": -8.5, "upper_mark_eV": -4.4}, "O 2p": {"electrons_per_atom": 4.9, "centre_eV": -5.33, "lower_mark_eV": -7.4, "upper_mark_eV": -3.5}}, "shares_within_0.3_eV_of_the_valence_band_top_percent": {"Nb 4d": 75, "O 2p": 20, "the rest": 4}, "shares_within_0.3_eV_of_the_conduction_band_bottom_percent": {"Nb 4d": 81, "O 2p": 15, "the rest": 3}, "shares_of_the_highest_filled_state_percent": {"Nb 4d": 74, "O 2p": 21, "the rest": 4}, "shares_of_the_lowest_empty_state_percent": {"Nb 4d": 83, "O 2p": 14, "the rest": 3}}, "ground_state": {"method": "r²SCAN", "program": "our DFT code", "energy_above_hull_meV_per_atom": 0, "magnetic_order": "antiferromagnetic"}, "notes_on_the_results": {"notes": ["The remaining notes are on the crystal's structure and ground state.", "Where a spin is spread over several atoms, as here, the gap in r²SCAN was typically about half of HSE06's in our tests."]}, "run_times": {"this_property": ["Our DFT code, r²SCAN single point with density of states, 2 runs (124 atoms, 36 k-points, 140-point k-mesh for the density of states, spin-polarised): 82 min to 3.6 h each on 16 vCPUs.", "Of these, the runs added for the analysis of the shells (methods run: r²SCAN) used 22 vCPU-hours.", "Of these, the runs added for the analysis of the band edges (methods run: r²SCAN) used 58 vCPU-hours.", "A calculation may also rest on runs that weren't added for it."]}}